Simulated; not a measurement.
{"film": "amorphous In–Ga–Zn oxide (In:Ga:Zn = 10:1:1)", "defect": "one added O", "series": "Added O atoms in amorphous In–Ga–Zn oxide (In:Ga:Zn = 10:1:1), from site to site", "method": "Plane-wave PAW DFT in our DFT code, at the one k-point (¼, ¼, ¼) and at the film's own fixed lattice. r²SCAN found the structures, with the middle of a smooth cutoff at 330 eV in the searches and then at 540 eV. HSE06, DD-PBE0 and HISS are single points at those structures, at 510 eV. DD-PBE0 has 1/ε∞ = 0.25 of exact exchange, by the film's calculated ε∞, and HISS is a double range-separated hybrid. An even number of electrons was relaxed without spin, and then tested for a lower magnetic state in r²SCAN, but in the hybrids only at a peroxide's saddles with a narrow gap. \"HSE06, relaxed\" is no single point, but has each structure converged again in HSE06. At each charge DFT relaxed starting structures about the site. Where a first round of those gave a form of the wanted sort, with an even number of electrons, a learned potential proposed more. The lowest form of that sort was taken, which needn't be the lowest in the cell. Where hops were searched, it then settled, step by step, into any lower minimum that it reaches with its charge kept, either over less than 0.2 eV or, if that minimum is no hop away, by a way no higher than its lowest hop. The film wasn't annealed about it. At −2 the added O is an oxide ion like the rest, and is taken to be the one that is left over when all O are matched to the perfect film's sites by the least movement. At 0 two O are bonded, as a peroxide. The first starts lay within about 3.5 Å of the chosen O, and were followed wherever they relaxed to. The charge −1, which has one hole within 4.2 Å of the added O, was searched from their forms. A single hole counts as trapped if two atoms have at least 0.45 of its spin in r²SCAN, by Hirshfeld's moments. r²SCAN tends to spread a hole, and to distort the film too little about it. It may find none where a hybrid would, and the hybrids' single points may bind one too weakly. That, or a missed form, would make the correlation energy U too low. So a hole was also relaxed in HSE06 directly, with the metals pushed back from one O near the defect, and the spin set there. It began from r²SCAN's lowest minimum, or from the form with no hole, and r²SCAN's starts may include its result. In \"HSE06, relaxed\", levels and comparisons between sites take the lower of the two forms, unless that hole went over 4.2 Å away. Where it's over 0.1 eV the lower, those comparisons leave out the other methods' values that involve this charge, as a film's means always do. They leave out those values in every method where HSE06's hole didn't stay at the defect, and r²SCAN's lies over 0.2 eV above one that spread or went elsewhere. A hop moves the defect by over 1.5 Å, or changes which anions are bonded to each other. It keeps its charge all the way, and in r²SCAN has a barrier back of at least 0.15 eV. Ways on which the charge leaves for a band weren't aimed at, and don't count. An oxide ion often moves by pushing on the next, so any O within 3 Å of it may make that move. But where the spare's own place moves no more than 1.5 Å, it's called a rearrangement, and isn't ranked among the ion's hops. A peroxide's paths were searched without spin, so a lower one on which its two holes part would be missed. A hop's barrier is r²SCAN's highest saddle over the start, with no zero-point energy or correction for images. Where it has several, those within 0.1 eV of that one were tested too, and some lower ones, as where its prefactor is large. So was every saddle at which a peroxide's bond is over 1.6 Å long, or shared with a third O, as the hybrids raise those. Its rate adds the waiting time over any of them that lengthens the wait by a quarter or more in some method. An untested one may still be the slowest. A rate is along that one way, and counts no time in any minimum but the start. A hop's end may fall further. A single hop may be undone, so these aren't the activation energies of diffusion. Climbing-image nudged elastic bands (NEBs) ran towards the likeliest neighbouring minima. A saddle was sought at each hump, and any that converged was relaxed down both sides, until saddles, or NEBs with no hump, joined the two ends, or a few rounds had run. The lowest hops found are given, with each sort of end in turn. Rates are from harmonic transition-state theory with quantum modes and no thermal expansion, times Skodje and Truhlar's tunnelling factor for a parabolic barrier. A prefactor is one saddle's rate divided by exp(−barrier/kT), so it includes the zero-point energy, which the barrier leaves out. Every method's rate has r²SCAN's prefactor, in which any other mode within 15 cm⁻¹ of zero counts as 15. The modes are the whole cell's, at the lower cutoff. Structures and charges are r²SCAN's. A way that was still unjoined after a few rounds of NEBs was dropped, unless those put it under every joined hop, in which case more were run. In, Ga and Zn count as bonded to O, F or N within 2.65, 2.35 and 2.5 Å, and to Cl within 0.35 more. Two anions are bonded within 2.1 Å, or 2.3 with Cl. A metal's count of O leaves out an added O₂. Its bond to O is broken or made if it passes that length by 0.15 Å on both sides.", "film's_making": "The film is modelled by 7 cubic, periodic and stoichiometric cells of 177 atoms, with no surface and no hydrogen of their own. A learned potential cooled each from a melt, at 30 K/ps from 1,900 to 700 K, at no pressure. Most compositions were cooled more slowly, but those like this one then tend to crystallise. 1 more of this film's cells was dropped for beginning to crystallise. r²SCAN relaxed the cells to zero pressure, though a cube keeps a shear stress of about 1 GPa, and aged them: it put a vacancy (neutral, and +2) or a proton at each O, or a hydride beside each metal atom, relaxed, undid that and relaxed again, and kept any form that was over 0.04 eV lower with no O–O or metal–metal bond. A wider search can still find lower ones. A sputtered or ALD film isn't made so, and its structure may differ.", "known_errors": "At 14 sites of seven such defects in two compositions, r²SCAN's search was repeated with about twice the starts and paths. Two, of F and Cl in an O's place, found lower starts and hadn't ended. Of the others' 14 lowest barriers, eight stayed within 0.05 eV, and six fell, by 3 to 23%, so a lower hop is often missed. Converged again in cells four times as large, in r²SCAN at the lower cutoff, 13 barriers moved by 0.06 eV (root mean square; 4% of their mean), and one of them by about 20%. Another, which moves 26 atoms, didn't converge there. At the same structures, 94 r²SCAN barriers, none of them O₂'s, differed in VASP by 0.05 eV (root mean square; 4% of their mean), and the oxide ion's by 9%. Against the RPA at the same structures, 131 barriers of F, Cl, N₂ and the oxide ion differed by 8% in r²SCAN, 4% in HSE06, 5% in DD-PBE0 and 14% in HISS (root mean squares, over their mean of 1.3 eV). But 31 of a peroxide were on average 5% under the RPA's in r²SCAN, and 28% over it in HSE06, 33% in DD-PBE0 and 55% in HISS. These defects' prefactors weren't tested, and nor was the harmonic approximation.", "lab_check": "We know of no measured barrier or rate that is surely this defect's, so these values are unchecked.", "cell": {"atoms": "In60 Ga6 Zn6 O105", "side_Å": 13.31, "film's_density_g/cm³": 6.57}, "site": "cell 6, site 79, an O that was chosen at random, apart from its cell's others", "charges": [{"charge": "−2", "start": {"it_is": "an oxide ion", "its_anions": [{"atom": "O", "its_metals_(and_how_many_O_each_has)": "In at 2.09 Å (5 O), In at 2.16 Å (7 O), In at 2.25 Å (6 O)", "Bader_charge_e": -1.26}]}, "other_charges'_lowest_forms,_with_electrons_at_the_conduction_edge": {"0": {"away_Å": 1.9, "over_this_start,_with_that_move_but_no_barrier_eV": {"r²SCAN": 0.27, "HSE06": 0.48, "DD-PBE0": 1.08, "HISS": 1.36, "HSE06, relaxed": 0.53}}, "−1": {"away_Å": 0.3, "over_this_start,_with_that_move_but_no_barrier_eV": {"r²SCAN": 0.52, "HSE06": 0.81, "DD-PBE0": 1.12, "HISS": 1.29, "HSE06, relaxed": 0.83}}}, "search": "22 relaxations at neighbouring places, 17 NEBs and 13 saddles, some of which may be the same", "hops": [{"hop": "the spare oxide ion moves on", "the_spare's_place_moves,_whichever_O_takes_it,_by_Å": 3.86, "saddles_on_the_way": 1, "film's_change": {"furthest_move": "O by 1.97 Å", "move_over_0.5_Å": "5 O and 1 In", "bonds_broken": "3 In–O", "bonds_made": "4 In–O and 1 Zn–O"}, "saddle": {"its_unstable_mode_moves_most": "O", "moving_O's_metals": "In at 1.99 Å (5 O), In at 2.04 Å (6 O)", "atoms_within_3.5_Å_of_the_moving_O_xyz": "O 0.00 0.00 0.00; In 1.02 -1.60 -0.62; In -0.31 0.23 2.01; Ga -1.10 0.49 -2.05; O 0.66 0.57 -2.45; O -2.33 0.58 1.16; O -2.04 -1.08 -1.68; O 1.09 1.90 1.92; O 2.94 -0.67 -0.32; O -1.79 2.06 -1.45; In 2.75 0.90 1.22; O 1.67 -0.49 2.74; O -0.41 -3.28 -0.46; In -3.29 -0.88 -0.01; O 1.80 -2.76 1.00", "imaginary_wavenumber_cm⁻¹": 75}, "end": {"it_is": "an oxide ion", "its_anions": [{"atom": "O", "its_metals_(and_how_many_O_each_has)": "In at 2.00 Å (6 O), In at 2.06 Å (6 O), In at 2.41 Å (6 O)", "Bader_charge_e": -1.26}]}, "end_over_the_start_eV": {"r²SCAN": 0.16, "HSE06": 0.22, "DD-PBE0": 0.22, "HISS": 0.32, "HSE06, relaxed": 0.24}, "barrier_eV": {"r²SCAN": 0.34, "HSE06": 0.32, "DD-PBE0": 0.32, "HISS": 0.34, "HSE06, relaxed": 0.33}, "barrier's_range_across_methods": {"eV": 0.03, "percent_of_their_mean": 9}, "repeats": [{"method": "Exact exchange with RPA correlation in our DFT code, on r²SCAN's orbitals, with a screening cutoff of 200 eV and at the same k-point and structures. The program warns of so coarse a mesh, but in one InGaZnO₄ cell a 2×2×2 one moved a level and two barriers of vacancies or H by under 0.01 eV (about 1% of a barrier).", "barrier_eV": 0.29}], "zero-point_change_eV": -0.02, "rates": {"100 °C": {"prefactor_THz": 4.5, "log10_of_the_rate_per_second": {"r²SCAN": 8.0, "HSE06": 8.4, "DD-PBE0": 8.3, "HISS": 8.1, "HSE06, relaxed": 8.2}, "range_in_decades": 0.4}, "250 °C": {"prefactor_THz": 4.3, "log10_of_the_rate_per_second": {"r²SCAN": 9.3, "HSE06": 9.6, "DD-PBE0": 9.6, "HISS": 9.4, "HSE06, relaxed": 9.4}, "range_in_decades": 0.3}, "400 °C": {"prefactor_THz": 4.2, "log10_of_the_rate_per_second": {"r²SCAN": 10.1, "HSE06": 10.3, "DD-PBE0": 10.2, "HISS": 10.1, "HSE06, relaxed": 10.2}, "range_in_decades": 0.2}}, "notes": ["In HISS there is little or no barrier back, so the end wouldn't last."]}], "barriers_of_the_other_hops_that_were_found,_in_r²SCAN_at_the_lower_cutoff_eV": [1.45, 1.64, 1.65, 2.57], "notes": ["In r²SCAN, another charge's lowest form lies under the top of every hop that was found, so it may sooner change its charge. Doing so in place may take more."]}, {"charge": "0", "start": {"it_is": "a peroxide ion", "bonds": ["O–O at 1.483 Å"], "its_anions": [{"atom": "O", "its_metals_(and_how_many_O_each_has)": "In at 2.17 Å (5 O), In at 2.21 Å (6 O)", "Bader_charge_e": -0.69}, {"atom": "O", "its_metals_(and_how_many_O_each_has)": "In at 2.16 Å (6 O), In at 2.24 Å (5 O)", "Bader_charge_e": -0.69}]}, "other_charges'_lowest_forms,_with_electrons_at_the_conduction_edge": {"−1": {"away_Å": 1.9, "over_this_start,_with_that_move_but_no_barrier_eV": {"r²SCAN": 0.25, "HSE06": 0.34, "DD-PBE0": 0.04, "HISS": -0.08, "HSE06, relaxed": 0.31}}, "−2": {"away_Å": 1.9, "over_this_start,_with_that_move_but_no_barrier_eV": {"r²SCAN": -0.27, "HSE06": -0.48, "DD-PBE0": -1.08, "HISS": -1.36, "HSE06, relaxed": -0.53}}}, "search": "39 relaxations at neighbouring places, 42 NEBs and 52 saddles, some of which may be the same", "hops": [{"hop": "the O–O bond passes to another pair of O", "saddles_on_the_way": 2, "film's_change": {"furthest_move": "O by 1.25 Å", "move_over_0.5_Å": "3 O and 1 Ga", "bonds_broken": "2 In–O and 1 Ga–O", "bonds_made": "3 In–O and 2 Ga–O"}, "saddle": {"its_unstable_mode_moves_most": "O", "bonds": ["O–O at 1.892 Å", "O–O at 1.935 Å"], "its_anions": [{"atom": "O", "its_metals_(and_how_many_O_each_has)": "In at 2.04 Å (5 O), In at 2.08 Å (5 O), In at 2.38 Å (6 O)", "Bader_charge_e": -1.01}, {"atom": "O", "its_metals_(and_how_many_O_each_has)": "Ga at 1.99 Å (5 O), In at 2.09 Å (5 O), In at 2.16 Å (6 O)", "Bader_charge_e": -1.04}, {"atom": "O", "its_metals_(and_how_many_O_each_has)": "In at 2.11 Å (6 O), In at 2.34 Å (5 O)", "Bader_charge_e": -0.64}], "moving_O's_metals": "In at 2.11 Å (6 O), In at 2.34 Å (5 O)", "atoms_within_3.5_Å_of_the_moving_O_xyz": "O 0.00 0.00 0.00; O -0.83 -1.61 0.54; O 1.73 0.80 -0.34; In 0.43 -1.46 -1.46; In -1.33 1.56 -1.13; O -0.46 2.68 0.45; In -0.16 -1.72 2.47; O 1.28 -0.08 -2.79; In 2.91 -0.61 0.79; O -1.60 -1.80 -1.99; O 2.15 -2.24 -0.54; O 1.77 -0.84 2.49; In 1.73 2.71 0.53; O -3.20 0.87 -0.55; In -2.70 -2.04 -0.27", "imaginary_wavenumber_cm⁻¹": 378}, "end": {"it_is": "a peroxide ion", "bonds": ["O–O at 1.499 Å"], "its_anions": [{"atom": "O", "its_metals_(and_how_many_O_each_has)": "In at 2.12 Å (5 O), In at 2.25 Å (5 O), In at 2.28 Å (6 O)", "Bader_charge_e": -0.78}, {"atom": "O", "its_metals_(and_how_many_O_each_has)": "In at 2.31 Å (5 O), In at 2.56 Å (7 O)", "Bader_charge_e": -0.66}]}, "end_over_the_start_eV": {"r²SCAN": 0.83, "HSE06": 0.84, "DD-PBE0": 0.85, "HISS": 0.85, "HSE06, relaxed": 0.86}, "barrier_eV": {"r²SCAN": 1.72, "HSE06": 2.17, "DD-PBE0": 2.19, "HISS": 2.6, "HSE06, relaxed": 2.16}, "barrier's_range_across_methods": {"eV": 0.88, "percent_of_their_mean": 41}, "repeats": [{"method": "Exact exchange with RPA correlation in our DFT code, on r²SCAN's orbitals, with a screening cutoff of 200 eV and at the same k-point and structures. The program warns of so coarse a mesh, but in one InGaZnO₄ cell a 2×2×2 one moved a level and two barriers of vacancies or H by under 0.01 eV (about 1% of a barrier).", "barrier_eV": 1.79}], "zero-point_change_eV": -0.08, "rates": {"100 °C": {"prefactor_THz": 580.0, "log10_of_the_rate_per_second": {"r²SCAN": -8.5, "HSE06": -14.5, "DD-PBE0": -14.8, "HISS": -20.4, "HSE06, relaxed": -14.4}, "range_in_decades": 11.9}, "250 °C": {"prefactor_THz": 410.0, "log10_of_the_rate_per_second": {"r²SCAN": -2.0, "HSE06": -6.3, "DD-PBE0": -6.5, "HISS": -10.5, "HSE06, relaxed": -6.2}, "range_in_decades": 8.5}, "400 °C": {"prefactor_THz": 350.0, "log10_of_the_rate_per_second": {"r²SCAN": 1.7, "HSE06": -1.7, "DD-PBE0": -1.8, "HISS": -4.9, "HSE06, relaxed": -1.6}, "range_in_decades": 6.6}}}], "barriers_of_the_other_hops_that_were_found,_in_r²SCAN_at_the_lower_cutoff_eV": [1.72, 1.98, 2.11, 2.25], "notes": ["While its hops were searched, it settled 0.33 eV under the first search's lowest form, in r²SCAN, and they start from there.", "In r²SCAN, HSE06, DD-PBE0, HISS and relaxed HSE06, another charge's lowest form lies under the top of every hop that was found, so it may sooner change its charge in a film that has free electrons. Doing so in place may take more."]}], "note_on_the_runs": "A run of rough relaxations has up to four, with the time of all and the steps of the longest.", "run_times": ["rough r²SCAN relaxations of a search, in our DFT code, 20 runs (178 atoms): 455 to 1,895 s each on 4 vCPUs (AMD EPYC, Intel Xeon).", "rough r²SCAN bands, with their saddles and descents, in our DFT code, 59 runs (178 atoms): 268 to 6,140 s each on 4 vCPUs (AMD EPYC, AMD EPYC 9755, Intel Xeon).", "r²SCAN saddle search and single point, in our DFT code, 2 runs (178 atoms): 640 to 657 s each on 8 vCPUs (AMD EPYC 9755, Intel Xeon).", "single points in HSE06, DD-PBE0, HISS, with the search for lower states, in our DFT code, 5 runs (178 atoms): 40 to 56 s each on one H100.", "HSE06 saddle search and single point, in our DFT code, 2 runs (178 atoms): 32 to 54 s each on one H100.", "r²SCAN relaxation and single point, in our DFT code, 3 runs (178 atoms): 249 to 564 s each on 8 vCPUs (AMD EPYC, AMD EPYC 9755, Intel Xeon).", "HSE06 relaxation and single point, in our DFT code, 3 runs (178 atoms): 24 to 25 s each on one H100.", "the whole cell's rough r²SCAN force constants, by finite differences, in our DFT code, 5 runs (178 atoms): 220 to 267 s each on one H100.", "single point with r²SCAN, then the RPA, in our DFT code, 4 runs (178 atoms): 343 to 352 s each on one H100."]}